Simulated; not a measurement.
{"formula": "Mn4P6ON12", "space_group": "I-43m", "property": "magnetic ground state among collinear orders", "method": {"name": "r²SCAN", "program": "dft", "known_error": "On insulators without a U in our tests, it told rightly whether a magnet has a net moment or is an antiferromagnet in 124 of 135, missed measured ordered moments by 0.4 μB on average, and gave an order to 9 of 22 that really have none. Its competing phases and elements may have used one too. Put on one zero, their energies agreed within 0.13 meV per atom in nine of ten, but about one magnetic run in fifty ended in another state."}, "notes": ["The moments are spins alone, and a site's is that within a sphere whose radius is about 0.4 of its atom's shortest bond."], "caution": "Some of these results are doubtful; see the notes after them.", "structure": {"cell": {"a": 8.143}, "sites": [["Mn", "8c", 0.1473, 0.1473, 0.1473], ["P", "12d", 0.25, 0.5, 0], ["O", "2a", 0, 0, 0], ["N", "24g", 0.1398, 0.1398, 0.4082]], "relaxed_in": "r²SCAN", "starting_structure": "a guess, made by putting other elements into another crystal's structure, and relaxing or resizing it with learned potentials"}, "values": {"magnetic_order": "antiferromagnetic", "kind_of_order_is_decided_in_this_method": true, "net_moment_μB_per_formula_unit": 0.0, "site_moments_μB": {"Mn": [4.02, -4.02]}, "list_of_orders": [{"order": "the ground state's order (spins opposed in 2/3 of the Mn–Mn pairs at 3.44 Å and 2/3 at 4.70 Å)", "energy_meV_per_magnetic_atom": -49}, {"order": "spins opposed in 2/3 of the Mn–Mn pairs at 3.44 Å and 1/3 at 4.70 Å", "energy_meV_per_magnetic_atom": -47}, {"order": "spins opposed in half of the Mn–Mn pairs at 3.44 Å and half at 4.70 Å", "energy_meV_per_magnetic_atom": -37}, {"order": "spins opposed in none of the Mn–Mn pairs at 3.44 Å and all at 4.70 Å", "energy_meV_per_magnetic_atom": -12.6}, {"order": "parallel spins", "energy_meV_per_magnetic_atom": 0}]}, "ground_state": {"method": "r²SCAN", "program": "dft", "energy_above_hull_meV_per_atom": 0}, "notes_on_the_results": {"notes": ["By their coarse meshes of k-points, the list's energies can be several meV off.", "Spins are opposed in 2/3 of the Mn–Mn pairs at 3.39 Å and in 2/3 at 4.71 Å. The spins form alternating (100) layers, 1.7 to 2.4 Å apart.", "This is the lowest state found from six collinear starts. The list's distances and energies, per Mn, are from rougher runs with fewer k-points, on the structure relaxed from parallel spins. With the two compared states relaxed and with the full k-points, this state lies 53 meV per Mn below parallel spins. The list leaves out further states, from −8.0 up.", "In its magnetic order, a distortion strains the crystal by up to 0.4% and shifts atoms by up to 0.02 Å, which is averaged out in the structure that is given.", "Without a U, the gap in r²SCAN of a compound with moments on an open d shell can be several times too narrow."]}}